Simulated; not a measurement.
{"series": "Diffusion of V along grain boundaries of Cu (fcc)", "what_changes": "the boundary", "about": "These values are gathered from the members' own records, and the series may have further members that aren't given here. A pair of members is compared in the methods that have both. The methods disagree on it if two put it in opposite orders, each by more than any stated margin, and it's otherwise too close to tell if one is within that margin. Signs are counted likewise. A percentage is null where the mean size is within the margin. Agreement between methods doesn't show that they're right.", "quantities": [{"quantity": "activation energy in the easiest direction, in eV", "methods_and_checks": ["r²SCAN forms and saddles in the DFT code, from a learned potential's search, with the other methods as single points on those structures, scaled to their own lattices. They're at 0 K, with one defect in a small periodic cell. Each activation energy counts from the lowest state in its own cell, so a boundary that binds the mover can have a higher one than the crystal and still carry more. H, B, C, N and O were made to travel only as interstitials. This sort missed its lab check, of activation energies in metals. Differences between guests in one metal were off by 0.41 eV, or 148% of their measured size. Differences between metals' self-diffusion were off by 0.50 eV, or 54% of their measured size. Most guests' measurements are of the triple product, which includes segregation, and were compared with the route's top over the guest in the perfect crystal. The median of three of our higher-energy boundaries stood for a polycrystal. Each was taken in its easiest direction, though a real polycrystal needs the harder ones too."], "members": [{"member": "Σ3 (111)[1-10] symmetric tilt boundary", "r²SCAN": 1.89, "PBEsol": 2.01, "RPBE": 1.63}, {"member": "Σ11 (113)[1-10] symmetric tilt boundary", "r²SCAN": 1.39, "PBEsol": 1.46, "RPBE": 1.19}, {"member": "Σ3 (112)[1-10] symmetric tilt boundary", "r²SCAN": 1.4, "PBEsol": 1.47, "RPBE": 1.19}, {"member": "Σ5 (310)[001] symmetric tilt boundary", "r²SCAN": 1.53, "PBEsol": 1.47, "RPBE": 1.3}, {"member": "Σ5 (210)[001] symmetric tilt boundary", "r²SCAN": 1.03, "PBEsol": 0.96, "RPBE": 0.84}], "agreement": {"margin": 0.05, "all methods": {"on_each_member's_sign": {"agree": 5, "disagree": 0}, "on_each_pair's_order": {"agree": 7, "disagree": 0, "too_close_to_tell": 3}}, "PBEsol against r²SCAN": {"on_each_member's_sign": {"agree": 5, "disagree": 0}, "on_each_pair's_order": {"agree": 7, "disagree": 0, "too_close_to_tell": 3}, "mean_difference": 0.026, "mean_absolute_difference_as_percent_of_the_mean_size": 5.4, "mean_absolute_difference_in_changes_between_members_as_percent_of_their_mean_size": 27.4}, "RPBE against r²SCAN": {"on_each_member's_sign": {"agree": 5, "disagree": 0}, "on_each_pair's_order": {"agree": 9, "disagree": 0, "too_close_to_tell": 1}, "mean_difference": -0.218, "mean_absolute_difference_as_percent_of_the_mean_size": 15.1, "mean_absolute_difference_in_changes_between_members_as_percent_of_their_mean_size": 9.1}}}, {"quantity": "segregation energy of the lowest state, in eV (negative where it's bound)", "methods_and_checks": ["r²SCAN forms and saddles in the DFT code, from a learned potential's search, with the other methods as single points on those structures, scaled to their own lattices. They're at 0 K, with one defect in a small periodic cell. Each activation energy counts from the lowest state in its own cell, so a boundary that binds the mover can have a higher one than the crystal and still carry more. H, B, C, N and O were made to travel only as interstitials. This sort missed its lab check, of activation energies in metals. Differences between guests in one metal were off by 0.41 eV, or 148% of their measured size. Differences between metals' self-diffusion were off by 0.50 eV, or 54% of their measured size. Most guests' measurements are of the triple product, which includes segregation, and were compared with the route's top over the guest in the perfect crystal. The median of three of our higher-energy boundaries stood for a polycrystal. Each was taken in its easiest direction, though a real polycrystal needs the harder ones too."], "members": [{"member": "Σ3 (111)[1-10] symmetric tilt boundary", "r²SCAN": 0.02, "PBEsol": 0.0, "RPBE": 0.01}, {"member": "Σ11 (113)[1-10] symmetric tilt boundary", "r²SCAN": -0.1, "PBEsol": -0.08, "RPBE": -0.06}, {"member": "Σ3 (112)[1-10] symmetric tilt boundary", "r²SCAN": -0.16, "PBEsol": -0.13, "RPBE": -0.12}, {"member": "Σ5 (310)[001] symmetric tilt boundary", "r²SCAN": -0.65, "PBEsol": -0.52, "RPBE": -0.46}, {"member": "Σ5 (210)[001] symmetric tilt boundary", "r²SCAN": -0.28, "PBEsol": -0.18, "RPBE": -0.17}], "agreement": {"margin": 0.05, "all methods": {"on_each_member's_sign": {"agree": 4, "disagree": 0, "too_close_to_tell": 1}, "on_each_pair's_order": {"agree": 8, "disagree": 0, "too_close_to_tell": 2}}, "PBEsol against r²SCAN": {"on_each_member's_sign": {"agree": 4, "disagree": 0, "too_close_to_tell": 1}, "on_each_pair's_order": {"agree": 8, "disagree": 0, "too_close_to_tell": 2}, "mean_difference": 0.052, "mean_absolute_difference_as_percent_of_the_mean_size": 24.8, "mean_absolute_difference_in_changes_between_members_as_percent_of_their_mean_size": 25.0}, "RPBE against r²SCAN": {"on_each_member's_sign": {"agree": 4, "disagree": 0, "too_close_to_tell": 1}, "on_each_pair's_order": {"agree": 9, "disagree": 0, "too_close_to_tell": 1}, "mean_difference": 0.074, "mean_absolute_difference_as_percent_of_the_mean_size": 32.2, "mean_absolute_difference_in_changes_between_members_as_percent_of_their_mean_size": 30.9}}}, {"quantity": "activation energy in the easiest direction less the perfect crystal's, in eV", "methods_and_checks": ["r²SCAN forms and saddles in the DFT code, from a learned potential's search, with the other methods as single points on those structures, scaled to their own lattices. They're at 0 K, with one defect in a small periodic cell. Each activation energy counts from the lowest state in its own cell, so a boundary that binds the mover can have a higher one than the crystal and still carry more. H, B, C, N and O were made to travel only as interstitials. This sort missed its lab check, of activation energies in metals. Differences between guests in one metal were off by 0.41 eV, or 148% of their measured size. Differences between metals' self-diffusion were off by 0.50 eV, or 54% of their measured size. Most guests' measurements are of the triple product, which includes segregation, and were compared with the route's top over the guest in the perfect crystal. The median of three of our higher-energy boundaries stood for a polycrystal. Each was taken in its easiest direction, though a real polycrystal needs the harder ones too."], "members": [{"member": "Σ3 (111)[1-10] symmetric tilt boundary", "r²SCAN": -0.02, "PBEsol": -0.02, "RPBE": -0.03}, {"member": "Σ11 (113)[1-10] symmetric tilt boundary", "r²SCAN": -0.51, "PBEsol": -0.57, "RPBE": -0.46}, {"member": "Σ3 (112)[1-10] symmetric tilt boundary", "r²SCAN": -0.51, "PBEsol": -0.57, "RPBE": -0.46}, {"member": "Σ5 (310)[001] symmetric tilt boundary", "r²SCAN": -0.38, "PBEsol": -0.57, "RPBE": -0.36}, {"member": "Σ5 (210)[001] symmetric tilt boundary", "r²SCAN": -0.88, "PBEsol": -1.08, "RPBE": -0.82}], "agreement": {"margin": 0.05, "all methods": {"on_each_member's_sign": {"agree": 4, "disagree": 0, "too_close_to_tell": 1}, "on_each_pair's_order": {"agree": 7, "disagree": 0, "too_close_to_tell": 3}}, "PBEsol against r²SCAN": {"on_each_member's_sign": {"agree": 4, "disagree": 0, "too_close_to_tell": 1}, "on_each_pair's_order": {"agree": 7, "disagree": 0, "too_close_to_tell": 3}, "mean_difference": -0.102, "mean_absolute_difference_as_percent_of_the_mean_size": 22.2, "mean_absolute_difference_in_changes_between_members_as_percent_of_their_mean_size": 28.6}, "RPBE against r²SCAN": {"on_each_member's_sign": {"agree": 4, "disagree": 0, "too_close_to_tell": 1}, "on_each_pair's_order": {"agree": 9, "disagree": 0, "too_close_to_tell": 1}, "mean_difference": 0.034, "mean_absolute_difference_as_percent_of_the_mean_size": 8.3, "mean_absolute_difference_in_changes_between_members_as_percent_of_their_mean_size": 9.2}}}, {"quantity": "activation energy of that mover's dilute flux in the easiest direction less the perfect crystal's, in eV (with the segregation energy counted)", "methods_and_checks": ["r²SCAN forms and saddles in the DFT code, from a learned potential's search, with the other methods as single points on those structures, scaled to their own lattices. They're at 0 K, with one defect in a small periodic cell. Each activation energy counts from the lowest state in its own cell, so a boundary that binds the mover can have a higher one than the crystal and still carry more. H, B, C, N and O were made to travel only as interstitials. This sort missed its lab check, of activation energies in metals. Differences between guests in one metal were off by 0.41 eV, or 148% of their measured size. Differences between metals' self-diffusion were off by 0.50 eV, or 54% of their measured size. Most guests' measurements are of the triple product, which includes segregation, and were compared with the route's top over the guest in the perfect crystal. The median of three of our higher-energy boundaries stood for a polycrystal. Each was taken in its easiest direction, though a real polycrystal needs the harder ones too."], "members": [{"member": "Σ3 (111)[1-10] symmetric tilt boundary", "r²SCAN": 0.0, "PBEsol": -0.02, "RPBE": -0.02}, {"member": "Σ11 (113)[1-10] symmetric tilt boundary", "r²SCAN": -0.61, "PBEsol": -0.65, "RPBE": -0.53}, {"member": "Σ3 (112)[1-10] symmetric tilt boundary", "r²SCAN": -0.67, "PBEsol": -0.69, "RPBE": -0.58}, {"member": "Σ5 (310)[001] symmetric tilt boundary", "r²SCAN": -1.03, "PBEsol": -1.09, "RPBE": -0.83}, {"member": "Σ5 (210)[001] symmetric tilt boundary", "r²SCAN": -1.16, "PBEsol": -1.26, "RPBE": -0.99}], "agreement": {"margin": 0.05, "all methods": {"on_each_member's_sign": {"agree": 4, "disagree": 0, "too_close_to_tell": 1}, "on_each_pair's_order": {"agree": 9, "disagree": 0, "too_close_to_tell": 1}}, "PBEsol against r²SCAN": {"on_each_member's_sign": {"agree": 4, "disagree": 0, "too_close_to_tell": 1}, "on_each_pair's_order": {"agree": 9, "disagree": 0, "too_close_to_tell": 1}, "mean_difference": -0.048, "mean_absolute_difference_as_percent_of_the_mean_size": 6.9, "mean_absolute_difference_in_changes_between_members_as_percent_of_their_mean_size": 7.3}, "RPBE against r²SCAN": {"on_each_member's_sign": {"agree": 4, "disagree": 0, "too_close_to_tell": 1}, "on_each_pair's_order": {"agree": 9, "disagree": 0, "too_close_to_tell": 1}, "mean_difference": 0.104, "mean_absolute_difference_as_percent_of_the_mean_size": 16.1, "mean_absolute_difference_in_changes_between_members_as_percent_of_their_mean_size": 19.3}}}]}